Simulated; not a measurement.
{"formula": "KHgF4", "space_group": "I4/mcm", "property": "orbital make-up of the electronic states", "method": {"name": "r²SCAN, with Löwdin's projections of the states", "program": "our DFT code", "known_error": "In our tests on 61 crystals, our DFT code and VASP agreed within 0.05 eV on a centre and 1 point on a share nine times in ten, but another choice of orbitals often changes a share by 10 to 60% of itself, and typically moves a centre by 0.1 eV, or by 0.3 for an early metal's d and 0.7 for a metal's p."}, "notes": ["Our DFT code projects the states on free atoms' orbitals, made orthogonal by Löwdin's method, and our own script averages over energy, so counts and shares are approximate.", "A shell's centre is the mean energy of the middle 80% of its filled states, over all its element's atoms, and its marks are the means around their 10% and 90% points. Its count includes its share of the bonds, so a formally empty shell has one too.", "What a shell has below the lowest energy that is counted, as in the 2s bands of N, O and F, is left out, so its count can be short.", "Energies are from the valence-band top, and states are counted down to −12 eV, or −17 for K 3p and Hg 5d. A shell may have gaps between its marks, so its centre is a mean and needn't be a level. Weight in a distant band can pull a mark far out, and the centre too.", "The shares of the highest filled and the lowest empty state are means over any states that are degenerate with them. Those within 0.3 eV can differ, since a flatter band nearby can outweigh that state.", "The rest of the states lies in shells that aren't named, such as most elements' outer s, or in no orbital, as between the atoms. Most metals' empty p shells aren't projected on, so their neighbours' counts and shares take in part of that weight.", "These states are calculated without spin–orbit coupling, which would split Hg 5d.", "The remaining notes are on the crystal's structure and ground state.", "r²SCAN can choose the wrong magnetic order, or give one to a crystal that really has none."], "structure": {"cell": {"a": 5.777, "c": 12.06}, "sites": [["K", "4a", 0, 0, 0.25], ["Hg", "4d", 0, 0.5, 0], ["F", "16l", 0.1871, 0.6871, 0.1135]], "relaxed_in": "r²SCAN", "starting_structure": "a guess, made by putting other elements into another crystal's structure, and relaxing or resizing it with learned potentials"}, "values": {"filled_shells": {"K 3p": {"electrons_per_atom": 6.0, "centre_eV": -9.84, "lower_mark_eV": -9.9, "upper_mark_eV": -9.8}, "Hg 5d": {"electrons_per_atom": 9.5, "centre_eV": -5.21, "lower_mark_eV": -6.4, "upper_mark_eV": -2.0}, "F 2p": {"electrons_per_atom": 5.6, "centre_eV": -2.23, "lower_mark_eV": -4.8, "upper_mark_eV": -1.3}}, "shares_within_0.3_eV_of_the_valence_band_top_percent": {"F 2p": 67, "Hg 5d": 32, "the rest": 2}, "shares_within_0.3_eV_of_the_conduction_band_bottom_percent": {"F 2p": 64, "Hg 5d": 33, "the rest": 2}, "shares_of_the_highest_filled_state_percent": {"F 2p": 67, "Hg 5d": 31, "the rest": 1}, "shares_of_the_lowest_empty_state_percent": {"F 2p": 64, "Hg 5d": 34, "the rest": 2}}, "ground_state": {"method": "r²SCAN", "program": "our DFT code", "energy_above_hull_meV_per_atom": 0, "magnetic_order": "antiferromagnetic"}, "notes_on_the_results": {"notes": ["The highest energy at which K 3p holds most of the states is −9.70 eV, and the next band begins 2.70 eV above that.", "The remaining notes are on the crystal's structure and ground state.", "At its size, the gap in r²SCAN is typically 20 to 40% too narrow, by our tests, and can be under half the real one."]}, "run_times": {"this_property": ["Our DFT code, r²SCAN single point with density of states (24 atoms, 75 k-points, 500-point k-mesh for the density of states, spin-polarised): 32 s on 16 vCPUs (AMD EPYC)."]}}